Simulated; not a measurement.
{"series": "Adsorption of AlMe3 on bare Al₂O₃", "what_changes": "its form and face", "about": "These values are gathered from the members' own records, and the series may have further members that aren't given here. A pair of members is compared in the methods that have both. The methods disagree on it if two put it in opposite orders, each by more than any stated margin, and it's otherwise too close to tell if one is within that margin. Signs are counted likewise. A percentage is null where the mean size is within the margin. Agreement between methods doesn't show that they're right.", "quantities": [{"quantity": "adsorption energy, in eV", "methods_and_checks": ["Plane-wave PAW DFT, with one adsorbate in a periodic slab's cell. A learned potential proposed the poses, r²SCAN+rVV10 relaxed the best, and the other functionals took its lowest structure, which they relaxed again on metals and left as it was elsewhere, so another form may be lower in them. Each value is for the lowest structure found in which the adsorbate stays whole, counted from the clean slab and the free adsorbate, and is negative for binding. A member that reacted in every start, or in effect in its lowest structure, is missing. Reactions weren't searched for and no barrier was calculated, so a member with no remark on a lower product may be only metastable too. Members can also differ in their cell, as each one's coverage shows, and unlike surfaces in their slab's thickness and in how fully they're ended."], "members": [{"member": "bare α-Al₂O₃(0001)", "note": "0.7 per nm²; Al bonded to the surface's O at 1.91 Å; counted from the monomer, though its vapour can be largely dimers; the search also met a lower product of a reaction, at -4.42 eV in r²SCAN+rVV10; its class is unchecked against measurements", "r²SCAN+rVV10": -3.96, "rev-vdW-DF2": -3.52, "RPBE-D3": -3.42, "HSE06-D3": -4.04, "ωB97M-V": -3.85}, {"member": "bare α-Al₂O₃(1-102)", "note": "0.8 per nm²; Al bonded to the surface's O at 1.80 Å; counted from the monomer, though its vapour can be largely dimers; its class is unchecked against measurements", "r²SCAN+rVV10": -2.65, "rev-vdW-DF2": -2.27, "RPBE-D3": -2.2, "HSE06-D3": -2.78, "ωB97M-V": -2.65}, {"member": "bare amorphous Al₂O₃", "note": "0.9 per nm²; Al bonded to the surface's O at 1.80 Å; counted from the monomer, though its vapour can be largely dimers; the search also met a lower product of a reaction, at -3.16 eV in r²SCAN+rVV10; its class is unchecked against measurements. ", "r²SCAN+rVV10": -2.61, "rev-vdW-DF2": -2.33, "RPBE-D3": -2.25, "HSE06-D3": -2.68, "ωB97M-V": -2.54}], "agreement": {"margin": 0.05, "all methods": {"on_each_member's_sign": {"agree": 3, "disagree": 0}, "on_each_pair's_order": {"agree": 2, "disagree": 1}}, "rev-vdW-DF2 against r²SCAN+rVV10": {"on_each_member's_sign": {"agree": 3, "disagree": 0}, "on_each_pair's_order": {"agree": 2, "disagree": 0, "too_close_to_tell": 1}, "mean_difference": 0.367, "mean_absolute_difference_as_percent_of_the_mean_size": 11.9, "mean_absolute_difference_in_changes_between_members_as_percent_of_their_mean_size": 11.9}, "RPBE-D3 against r²SCAN+rVV10": {"on_each_member's_sign": {"agree": 3, "disagree": 0}, "on_each_pair's_order": {"agree": 2, "disagree": 0, "too_close_to_tell": 1}, "mean_difference": 0.45, "mean_absolute_difference_as_percent_of_the_mean_size": 14.6, "mean_absolute_difference_in_changes_between_members_as_percent_of_their_mean_size": 13.3}, "HSE06-D3 against r²SCAN+rVV10": {"on_each_member's_sign": {"agree": 3, "disagree": 0}, "on_each_pair's_order": {"agree": 2, "disagree": 0, "too_close_to_tell": 1}, "mean_difference": -0.0933, "mean_absolute_difference_as_percent_of_the_mean_size": 3.0, "mean_absolute_difference_in_changes_between_members_as_percent_of_their_mean_size": 4.4}, "ωB97M-V against r²SCAN+rVV10": {"on_each_member's_sign": {"agree": 3, "disagree": 0}, "on_each_pair's_order": {"agree": 2, "disagree": 0, "too_close_to_tell": 1}, "mean_difference": 0.06, "mean_absolute_difference_as_percent_of_the_mean_size": 2.0, "mean_absolute_difference_in_changes_between_members_as_percent_of_their_mean_size": 8.1}}}]}